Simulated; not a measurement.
{"series": "Wet etching by water, helped by H₃PO₄, with 3 further water molecules: Si(OSiH₃)₂R–OSiH₃", "what_changes": "the group R on the centre", "about": "These values are gathered from the members' own records, and the series may have further members that aren't given here. A pair of members is compared in the methods that have both. The methods disagree on it if two put it in opposite orders, each by more than any stated margin, and it's otherwise too close to tell if one is within that margin. Signs are counted likewise. A percentage is null where the mean size is within the margin. Agreement between methods doesn't show that they're right.", "quantities": [{"quantity": "the free-energy barrier at 25 °C, in kJ/mol, as the largest rise from the separate reactants, their complex or an intermediate", "methods_and_checks": ["Each cluster is a free molecule, whose name gives the bond that breaks after a dash, or as atoms 1 and 2 of its SMILES, and one step's rate isn't a film's etch rate. The functionals' values are def2-TZVPD single points by PySCF 2.15.1, in SMD water unless another continuum is named, on B3LYP-D4's structures, which a learned potential proposed, and with B3LYP-D4's vibrations. Any CCSD(T) is Psi4 1.11's DLPNO, with MP2's correction to the basis limit and ωB97M-V's solvation. The separate reactants are the cluster alone, and the etchant with its waters, each at 1 mol/L but for water, which is pure. Every method's barrier is along the path whose top is the lowest found by ωB97M-V, though it may start from a minimum beside that path, and every method's highest free energy is on that same path, which needn't be the lowest by the other methods. These calculations missed their check against measurements. ωB97M-V's barriers are 13 kJ/mol (17%) off on average for molecules in water, and order 49 of 53 clearly different pairs rightly, but its differences are about as far off as the measured ones are large. Against films' etch rates it's 27 kJ/mol (30%) off for Si, Ge and their compounds, and 44 (54%) too low for metals' oxides. It orders only 24 of 35 clear pairs of films rightly, and wrongly makes nitride faster than silica in dilute HF, and Ge slower than Si in H₂O₂.", "Water's own path also runs in such a bath, so a barrier above water's doesn't mean that this etchant slows the step."], "members": [{"member": "Si(OSiH₃)₂(OH)–OSiH₃", "note": "Associative.", "ωB97M-V": 71.8, "PBE0-D3(BJ)": 67.0, "r²SCAN-D4": 57.1, "LC-ωPBE-D3(BJ)": 66.3, "ωB97M-V in C-PCM": 68.7}, {"member": "Si(OSiH₃)₂(O⁻)–OSiH₃", "note": "Associative.", "ωB97M-V": 54.3, "PBE0-D3(BJ)": 56.3, "r²SCAN-D4": 54.3, "LC-ωPBE-D3(BJ)": 54.5, "ωB97M-V in C-PCM": 53.1}, {"member": "Si(OSiH₃)₂F–OSiH₃", "note": "Associative.", "ωB97M-V": 61.9, "r²SCAN-D4": 59.4, "LC-ωPBE-D3(BJ)": 61.4}, {"member": "Si(OSiH₃)₂Cl–OSiH₃", "note": "Associative. Its record lists a doubt.", "ωB97M-V": 70.5, "PBE0-D3(BJ)": 65.9, "r²SCAN-D4": 58.1, "LC-ωPBE-D3(BJ)": 65.3, "ωB97M-V in C-PCM": 68.8}, {"member": "SiH(OSiH₃)₂–OSiH₃", "note": "Associative.", "ωB97M-V": 81.1, "PBE0-D3(BJ)": 74.4, "r²SCAN-D4": 69.3, "LC-ωPBE-D3(BJ)": 74.3, "ωB97M-V in C-PCM": 80.2}, {"member": "Si(OSiH₃)₂(CH₃)–OSiH₃", "note": "Associative.", "ωB97M-V": 105.6, "PBE0-D3(BJ)": 106.6, "r²SCAN-D4": 104.0, "LC-ωPBE-D3(BJ)": 101.6, "ωB97M-V in C-PCM": 117.5}, {"member": "Si(OSiH₃)₂(NH₂)–OSiH₃", "note": "Associative. Its record lists a doubt.", "ωB97M-V": 30.6, "PBE0-D3(BJ)": 33.3, "r²SCAN-D4": 28.7, "LC-ωPBE-D3(BJ)": 28.7, "ωB97M-V in C-PCM": 39.5}, {"member": "Si(OSiH₃)₂(OCH₃)–OSiH₃", "note": "Associative.", "ωB97M-V": 104.3, "PBE0-D3(BJ)": 100.8, "r²SCAN-D4": 97.4, "LC-ωPBE-D3(BJ)": 99.0, "ωB97M-V in C-PCM": 123.5}, {"member": "Si(OPO(OH)₂)(OSiH₃)₂–OSiH₃", "note": "Associative.", "ωB97M-V": 43.9, "PBE0-D3(BJ)": 55.2, "r²SCAN-D4": 49.6, "LC-ωPBE-D3(BJ)": 46.6, "ωB97M-V in C-PCM": 39.9}, {"member": "Si(OSiH₃)₂(SiH₃)–OSiH₃", "note": "Direct.", "ωB97M-V": 96.8, "PBE0-D3(BJ)": 95.9, "r²SCAN-D4": 91.2, "LC-ωPBE-D3(BJ)": 90.3, "ωB97M-V in C-PCM": 103.9}]}, {"quantity": "the path's highest free energy above the separate reactants at 25 °C, in kJ/mol", "methods_and_checks": ["Each cluster is a free molecule, whose name gives the bond that breaks after a dash, or as atoms 1 and 2 of its SMILES, and one step's rate isn't a film's etch rate. The functionals' values are def2-TZVPD single points by PySCF 2.15.1, in SMD water unless another continuum is named, on B3LYP-D4's structures, which a learned potential proposed, and with B3LYP-D4's vibrations. Any CCSD(T) is Psi4 1.11's DLPNO, with MP2's correction to the basis limit and ωB97M-V's solvation. The separate reactants are the cluster alone, and the etchant with its waters, each at 1 mol/L but for water, which is pure. Every method's barrier is along the path whose top is the lowest found by ωB97M-V, though it may start from a minimum beside that path, and every method's highest free energy is on that same path, which needn't be the lowest by the other methods. These calculations missed their check against measurements. ωB97M-V's barriers are 13 kJ/mol (17%) off on average for molecules in water, and order 49 of 53 clearly different pairs rightly, but its differences are about as far off as the measured ones are large. Against films' etch rates it's 27 kJ/mol (30%) off for Si, Ge and their compounds, and 44 (54%) too low for metals' oxides. It orders only 24 of 35 clear pairs of films rightly, and wrongly makes nitride faster than silica in dilute HF, and Ge slower than Si in H₂O₂.", "Water's own path also runs in such a bath, so a barrier above water's doesn't mean that this etchant slows the step."], "members": [{"member": "Si(OSiH₃)₂(OH)–OSiH₃", "ωB97M-V": 71.8, "PBE0-D3(BJ)": 67.0, "r²SCAN-D4": 57.1, "LC-ωPBE-D3(BJ)": 66.3, "ωB97M-V in C-PCM": 68.7}, {"member": "Si(OSiH₃)₂(O⁻)–OSiH₃", "ωB97M-V": 3.9, "r²SCAN-D4": 1.8, "LC-ωPBE-D3(BJ)": 3.1}, {"member": "Si(OSiH₃)₂F–OSiH₃", "ωB97M-V": 61.9, "r²SCAN-D4": 59.4, "LC-ωPBE-D3(BJ)": 61.4}, {"member": "Si(OSiH₃)₂Cl–OSiH₃", "ωB97M-V": 70.5, "PBE0-D3(BJ)": 65.9, "r²SCAN-D4": 58.1, "LC-ωPBE-D3(BJ)": 65.3, "ωB97M-V in C-PCM": 68.8}, {"member": "SiH(OSiH₃)₂–OSiH₃", "ωB97M-V": 81.1, "PBE0-D3(BJ)": 74.4, "r²SCAN-D4": 69.3, "LC-ωPBE-D3(BJ)": 74.3, "ωB97M-V in C-PCM": 80.2}, {"member": "Si(OSiH₃)₂(CH₃)–OSiH₃", "ωB97M-V": 105.6, "PBE0-D3(BJ)": 106.6, "r²SCAN-D4": 104.0, "LC-ωPBE-D3(BJ)": 101.6, "ωB97M-V in C-PCM": 117.5}, {"member": "Si(OSiH₃)₂(NH₂)–OSiH₃", "ωB97M-V": 30.6, "PBE0-D3(BJ)": 33.3, "r²SCAN-D4": 28.7, "LC-ωPBE-D3(BJ)": 27.8, "ωB97M-V in C-PCM": 39.5}, {"member": "Si(OSiH₃)₂(OCH₃)–OSiH₃", "ωB97M-V": 104.3, "PBE0-D3(BJ)": 100.8, "r²SCAN-D4": 97.4, "LC-ωPBE-D3(BJ)": 99.0, "ωB97M-V in C-PCM": 123.5}, {"member": "Si(OPO(OH)₂)(OSiH₃)₂–OSiH₃", "ωB97M-V": 42.6, "PBE0-D3(BJ)": 38.2, "r²SCAN-D4": 32.6, "LC-ωPBE-D3(BJ)": 36.9, "ωB97M-V in C-PCM": 39.9}, {"member": "Si(OSiH₃)₂(SiH₃)–OSiH₃", "ωB97M-V": 96.8, "PBE0-D3(BJ)": 95.9, "r²SCAN-D4": 91.2, "LC-ωPBE-D3(BJ)": 90.3, "ωB97M-V in C-PCM": 103.9}]}]}